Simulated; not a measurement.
{"series": "added HBr (2/3 for each (1×1) cell), on bare (110) faces of the class: oxide", "what_changes": "the material, and with it the slab's cell and thickness", "about": "These values are gathered from the members' own records, and the series may have further members that aren't given here. A pair of members is compared in the methods that have both. The methods disagree on it if two put it in opposite orders, each by more than any stated margin, and it's otherwise too close to tell if one is within that margin. Signs are counted likewise. A percentage is null where the mean size is within the margin. Agreement between methods doesn't show that they're right.", "quantities": [{"quantity": "the mean energy of HBr(g) → HBr(surface, split or whole), in eV", "methods_and_checks": ["r²SCAN+rVV10, on the lowest structures that a search on learned potentials and DFT's relaxations found. A mean or a change counts from the starting surface. RPBE, rev-vdW-DF2 and HSE06 are single points on the r²SCAN+rVV10 structures and lattice, and of those only rev-vdW-DF2 has dispersion. The cell keeps the untreated lattice, so a modified layer can be strained. Energies have no zero-point, thermal or spin–orbit terms, and none is a barrier. These values haven't been checked against measurements."], "members": [{"member": "bare rutile GeO₂(110), at 3.7 per nm²", "note": "The added atoms lie on the surface, and break none of its back bonds. Still whole: 0 of the 4 HBr.", "r²SCAN+rVV10": -1.67, "RPBE": -0.68, "rev-vdW-DF2": -1.42, "HSE06": -1.28}, {"member": "bare rutile SnO₂(110), at 3.1 per nm²", "note": "The added atoms lie on the surface, and break none of its back bonds. Still whole: 0 of the 4 HBr.", "r²SCAN+rVV10": -2.47, "RPBE": -1.47, "rev-vdW-DF2": -2.12, "HSE06": -2.12}, {"member": "bare rutile TiO₂(110), at 3.5 per nm²", "note": "Back bonds broken in the cell: 3. Added atoms that lie beneath a neighbour, other than H on N, O or a halogen: 0. Still whole: 0 of the 4 HBr. New bonds among the surface's own atoms: 1 Ti–O. A structure with no broken back bond, and no added atom beneath a neighbour, is within 0.01 eV for each added atom, which is too near to rank. Formed, and still on the surface: 1 H₂O (1 bonded to an atom of the surface).", "r²SCAN+rVV10": -1.37, "RPBE": -0.47, "rev-vdW-DF2": -1.17, "HSE06": -1.0}], "agreement": {"margin": 0.03, "all methods": {"on_each_member's_sign": {"agree": 3, "disagree": 0}, "on_each_pair's_order": {"agree": 3, "disagree": 0}}, "RPBE against r²SCAN+rVV10": {"on_each_member's_sign": {"agree": 3, "disagree": 0}, "on_each_pair's_order": {"agree": 3, "disagree": 0}, "mean_difference": 0.963, "mean_absolute_difference_as_percent_of_the_mean_size": 52.5, "mean_absolute_difference_in_changes_between_members_as_percent_of_their_mean_size": 9.1}, "rev-vdW-DF2 against r²SCAN+rVV10": {"on_each_member's_sign": {"agree": 3, "disagree": 0}, "on_each_pair's_order": {"agree": 3, "disagree": 0}, "mean_difference": 0.267, "mean_absolute_difference_as_percent_of_the_mean_size": 14.5, "mean_absolute_difference_in_changes_between_members_as_percent_of_their_mean_size": 13.6}, "HSE06 against r²SCAN+rVV10": {"on_each_member's_sign": {"agree": 3, "disagree": 0}, "on_each_pair's_order": {"agree": 3, "disagree": 0}, "mean_difference": 0.37, "mean_absolute_difference_as_percent_of_the_mean_size": 20.1, "mean_absolute_difference_in_changes_between_members_as_percent_of_their_mean_size": 3.6}}}, {"quantity": "the rise of the vacuum level over the slab's inside, in eV", "methods_and_checks": [{"for": ["bare rutile GeO₂(110), at 3.7 per nm²", "bare rutile SnO₂(110), at 3.1 per nm²"], "about": "r²SCAN+rVV10, on the lowest structures that a search on learned potentials and DFT's relaxations found. A mean or a change counts from the starting surface. RPBE, rev-vdW-DF2 and HSE06 are single points on the r²SCAN+rVV10 structures and lattice, and of those only rev-vdW-DF2 has dispersion. The cell keeps the untreated lattice, so a modified layer can be strained. Energies have no zero-point, thermal or spin–orbit terms, and none is a barrier. These values haven't been checked against measurements."}, {"for": ["bare rutile TiO₂(110), at 3.5 per nm²"], "about": "r²SCAN+rVV10, on the lowest structures that a search on learned potentials and DFT's relaxations found. A mean or a change counts from the starting surface. RPBE, rev-vdW-DF2 and HSE06 are single points on the r²SCAN+rVV10 structures and lattice, and of those only rev-vdW-DF2 has dispersion. The cell keeps the untreated lattice, so a modified layer can be strained. Energies have no zero-point, thermal or spin–orbit terms, and none is a barrier. These values haven't been checked against measurements. A rebuilt layer's shift of levels depends on the structure that its search ended in, which all the methods share. In 76 such layers a second search moved it by a mean 22% (0.24 eV) in r²SCAN+rVV10, and by up to 2 eV, with a change of sign. It moved 78 plain overlayers' shifts by a mean 4%, and seven of those by 0.05 to 0.5 eV."}], "members": [{"member": "bare rutile GeO₂(110), at 3.7 per nm²", "r²SCAN+rVV10": -0.27, "RPBE": -0.2, "rev-vdW-DF2": -0.31, "HSE06": -0.28}, {"member": "bare rutile SnO₂(110), at 3.1 per nm²", "r²SCAN+rVV10": -0.11, "RPBE": -0.03, "rev-vdW-DF2": -0.14, "HSE06": -0.14}, {"member": "bare rutile TiO₂(110), at 3.5 per nm²", "r²SCAN+rVV10": 0.53, "RPBE": 0.57, "rev-vdW-DF2": 0.43, "HSE06": 0.55}], "agreement": {"margin": 0.03, "all methods": {"on_each_member's_sign": {"agree": 2, "disagree": 0, "too_close_to_tell": 1}, "on_each_pair's_order": {"agree": 3, "disagree": 0}}, "RPBE against r²SCAN+rVV10": {"on_each_member's_sign": {"agree": 2, "disagree": 0, "too_close_to_tell": 1}, "on_each_pair's_order": {"agree": 3, "disagree": 0}, "mean_difference": 0.0633, "mean_absolute_difference_as_percent_of_the_mean_size": 20.9, "mean_absolute_difference_in_changes_between_members_as_percent_of_their_mean_size": 5.0}, "rev-vdW-DF2 against r²SCAN+rVV10": {"on_each_member's_sign": {"agree": 3, "disagree": 0}, "on_each_pair's_order": {"agree": 3, "disagree": 0}, "mean_difference": -0.0567, "mean_absolute_difference_as_percent_of_the_mean_size": 18.7, "mean_absolute_difference_in_changes_between_members_as_percent_of_their_mean_size": 8.8}, "HSE06 against r²SCAN+rVV10": {"on_each_member's_sign": {"agree": 3, "disagree": 0}, "on_each_pair's_order": {"agree": 3, "disagree": 0}, "mean_difference": -0.00667, "mean_absolute_difference_as_percent_of_the_mean_size": 6.6, "mean_absolute_difference_in_changes_between_members_as_percent_of_their_mean_size": 6.3}}}]}